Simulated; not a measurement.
{"formula": "Y5Ge3S", "space_group": "P6_3/mcm", "property": "magnetic ground state among collinear orders", "method": {"name": "r²SCAN", "program": "dft", "known_error": "On metals with no moment on V to Ni or in an f shell in our tests, it told rightly whether a magnet has a net moment or is an antiferromagnet in 4 of 7, gave moments to 7 of 18 that have no magnetic order, and made weak magnets' moments several times too large. Its competing phases and elements may have used any of our builds. Put on one zero, their energies agreed within 0.13 meV per atom in nine of ten, but about one magnetic run in fifty ended in another state."}, "notes": ["The moments are spins alone, and a site's is that within a sphere whose radius is about 0.4 of its atom's shortest bond.", "A label such as Y1 counts that element's sites, in the structure's order.", "The polarisation is averaged over about 0.1 eV."], "caution": "Some of these results are doubtful; see the notes after them.", "structure": {"cell": {"a": 8.603, "c": 6.602}, "sites": [["Y", "4d", "1/3", "2/3", 0], ["Y", "6g", 0.2517, 0, 0.25], ["Ge", "6g", 0.6027, 0, 0.25], ["S", "2b", 0, 0, 0]], "relaxed_in": "r²SCAN", "starting_structure": "a guess, made by putting other elements into a known structure and scaling its cell"}, "values": {"magnetic_order": "ferromagnetic", "kind_of_order_is_decided_in_this_method": false, "net_moment_μB_per_formula_unit": 0.77, "magnetisation_T": 0.042, "site_moments_μB": {"Y1": 0.12, "Y2": 0.05, "Ge": -0.04}, "spin_polarisation_at_fermi_level_percent": 29, "list_of_orders": [{"order": "parallel spins", "energy_meV_per_magnetic_atom": 0}, {"order": "no moments", "energy_meV_per_magnetic_atom": 5.1}]}, "ground_state": {"method": "r²SCAN", "program": "dft", "energy_above_hull_meV_per_atom": 21}, "notes_on_the_results": {"notes": ["By their coarse meshes of k-points, the list's energies can be several meV off.", "The magnetic order is undecided, since the lowest states are too close to rank with confidence. One of them has no moments, and the values are for another. DFT often gives a metal weak moments that the real one lacks, so this one's may not be real.", "This is the lowest state found from seven collinear starts. The list's distances and energies, per magnetic atom, are from rougher runs with fewer k-points, on the structure relaxed from parallel spins. With the two compared states relaxed and with the full k-points, the best other state lies 1.3 meV per magnetic atom higher. The atoms that count as magnetic here are 2/5 of the Y."]}}